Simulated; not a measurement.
{"material": "I4/mmm SnF₄(001) on C2/m Al₂O₃(100)", "family": "junctions of semiconductors and insulators", "design": {"substrate": "Al2O3 C2/m", "film": "SnF4", "fit": 1}, "method": "One abrupt interface between two stoichiometric slabs in vacuum, at 0 K, with the film strained to the substrate. Indices are on the axes of each space group's standard setting. Each crystal was relaxed beforehand in r²SCAN+rVV10 in VASP. The learned potential PET-MAD ranked its faces and endings, and with D3 chose the arrangement, and but for magnetic metals and some other magnets set the film's thinning and inner displacements and each slab's far face, which DFT holds as they are. r²SCAN+rVV10 in our DFT code (PAW, 480 eV, dipole correction) relaxed up to 6 Å on each side of the interface, and the same atoms of each slab alone, for up to three pairs of endings. The values are those of the pair with the highest work of separation less the cost of its two cuts, which is the potential's less what the bare slabs gain in DFT. Band edges are those of the unstrained bulk crystals in HSE06, plus any spin–orbit shift from r²SCAN in VASP, lined up by the atoms' potentials in each slab's middle, and followed to the interface along any field there.", "check_against_measurements": {"summary": "The valence offsets were compared with published measurements on 103 pairs, whatever face was measured, and the conduction offsets on 40, many of them derived from measured gaps. They were 0.91 and 0.93 eV off (root mean square). Half of the valence offsets were within 0.38 eV, but 19 missed by over 1 eV, and the worst by 3.9 eV. Sorted afterwards, those with a face that is said to be made neutral by a partly filled plane, or with a warning of a field, did no better than predicting no change, and those with a gap of over 6 eV were about 1.2 eV off. The work and the dipole are unchecked. About a fifth of the library was added after this comparison: most of its magnets, ordered alloys and semimetals, every crystal of over 24 atoms, and those with Pr, Nd or a noble gas.", "properties": {"valence offset": {"bar": "missed, with a mean error in a change of 0.92 eV, against a bar of 0.35 and 1.76 for predicting no change", "least_change_taken_as_resolved": "0.95 eV"}, "conduction offset": {"bar": "missed, with a mean error in a change of 0.70 eV, against a bar of 0.35 and 1.42 for predicting no change", "least_change_taken_as_resolved": "0.95 eV"}}}, "known_limit": "Our DFT code often warns that a k-mesh, which is shifted off Γ, lacks the crystal's symmetry. For 107 bulk crystals with that warning, the HSE06 gaps were within 0.1 eV of VASP's. Its effect on the slabs is untested.", "warnings": ["Nothing tests how far the two crystals would react in time, or whether this interface could be grown. Other faces, endings or oxygen contents can give very different values."], "caution": "Some of these results are doubtful; see the notes after them.", "substrate": {"formula": "Al2O3", "space_group": "C2/m", "lattice_lengths_A": [11.754, 2.903, 5.61], "face": "(100)", "cells_in_the_ending": 1, "outer_planes_before_relaxing": "AlO₂, Al at 0.9 Å, O₂ at 2.0 Å", "on_the_relaxed_bare_face": "each element's outermost atom lies at a depth of 0.0 Å for O and 0.3 Å for Al", "hse06_gap_eV": 6.64, "r2scan_rvv10_gap_without_spin_orbit_coupling_eV": 5.57, "spin_orbit_coupling_included": false, "bare_ionisation_energy_eV": 7.94, "bare_electron_affinity_eV": 1.3}, "film": {"formula": "SnF4", "space_group": "I4/mmm", "lattice_lengths_A": [4.065, 4.065, 7.606], "face": "(001)", "cells_in_the_ending": 1, "outer_planes_before_relaxing": "F, SnF₂ at 1.9 Å", "on_the_relaxed_bare_face": "each element's outermost atom lies at a depth of 0.0 Å for F and 1.9 Å for Sn", "note": "The lattice lengths are the unstrained crystal's, and the bare levels the strained film's.", "hse06_gap_eV": 5.54, "r2scan_rvv10_gap_without_spin_orbit_coupling_eV": 4.07, "spin_orbit_coupling_included": true, "bare_ionisation_energy_eV": 12.54, "bare_electron_affinity_eV": 7.0}, "fit": "2 cells of SnF₄(001) on 2 of Al₂O₃(100), with [1-10] along [001], in 32.6 Å² and 130 atoms; the film is strained by +1.0% and −2.4% in the plane and +0.4% along its normal", "values": {"valence_offset_eV": -4.67, "conduction_offset_eV": -5.77, "work_of_separation_J_per_m2": 0.27, "shortest_distance_across_A": 2.2, "interface_dipole_eV": -0.07, "alignment": "staggered (type II), with the lower conduction edge in SnF₄ and the higher valence edge in Al₂O₃"}, "standard_errors": {"valence_offset_eV": 0.2, "conduction_offset_eV": 0.2, "interface_dipole_eV": 0.2}, "definitions": {"valence_offset_eV": "The film's valence edge less the substrate's.", "conduction_offset_eV": "The film's conduction edge less the substrate's.", "work_of_separation_J_per_m2": "The energy to part the interface into two relaxed slabs, with the film still strained.", "shortest_distance_across_A": "The shortest distance between an atom of the substrate and one of the film.", "interface_dipole_eV": "How far joining raises the film's levels against the substrate's, from where a common vacuum level puts them.", "standard_errors": "Rough allowances for tied endings, a field in a slab, charge in r²SCAN's bands or a semimetal's gap on the k-mesh. They aren't statistical, and leave out the method's own error."}, "search": ["the learned potential PET-MAD, with D3's dispersion, relaxed 32 placings, and has a work of separation of 0.42 J/m² for this one", "Al₂O₃ ends, before relaxing and in one cell of its face, in AlO₂, Al at 0.9 Å, O₂ at 2.0 Å", "SnF₄ ends, before relaxing and in one cell of its face, in F, SnF₂ at 1.9 Å"], "other_endings": [], "bonding": "shortest distance across 2.20 Å (F–Al, the film's atom first); contacts within 1.17 times their covalent radii and 0.7 Å of both atoms' shortest: none", "structure": {"cell_A": [[0.0, 5.61, 0.0], [-5.806, 0.0, 0.0], [0.0, 0.0, 56.0]], "symbols": "O O Al Al O O Al Al O O O O Al Al O O Al Al O O O O Al Al O O Al Al O O O O Al Al O O Al Al O O O O Al Al O O Al Al O O O O Al Al O O Al Al O O O O Al Al O O Al Al O O O O Al Al O O Al Al O O F Sn F F F F Sn F F F F Sn F F F F Sn F F F F Sn F F F F Sn F F F F Sn F F F F Sn F F F F Sn F F F F Sn F F F", "substrate_atoms": 80, "positions_from_the_learned_potential_A": [[-1.45, 1.14, 6.92], [-1.45, 4.31, 6.95], [-2.9, 5.53, 7.18], [-1.45, 2.72, 7.76], [-2.9, 2.7, 8.78], [-2.9, 5.56, 9.0], [-1.45, 5.52, 9.97], [-2.9, 2.8, 10.66], [-1.45, 3.97, 10.75], [-1.45, 1.45, 10.86], [-2.9, 2.64, 12.61], [-0.0, 0.11, 12.73], [-1.45, 1.28, 12.78], [-2.9, 4.16, 13.54], [-1.45, 4.11, 14.53], [-1.45, 1.41, 14.63], [-2.9, 1.36, 15.62], [-1.45, 4.23, 16.38], [-2.9, 5.41, 16.43], [-0.0, 2.88, 16.55], [-1.45, 4.06, 18.31], [-1.45, 1.53, 18.44], [-2.9, 2.71, 18.48], [-1.45, 5.59, 19.25], [-2.9, 5.54, 20.23], [-2.9, 2.83, 20.34], [-1.45, 2.78, 21.32], [-2.9, 0.05, 22.09], [-1.45, 1.23, 22.13], [-1.45, 4.31, 22.26], [-2.91, 5.49, 23.99], [-5.8, 2.97, 24.09], [-1.45, 4.13, 24.21], [-2.91, 1.42, 24.91], [-1.45, 1.38, 25.85], [-1.45, 4.24, 26.06], [-0.0, 4.22, 27.08], [-1.45, 1.41, 27.66], [-0.01, 2.63, 27.88], [-0.01, 0.18, 27.91], [-4.35, 1.14, 6.92], [-4.35, 4.31, 6.95], [-5.81, 5.53, 7.18], [-4.35, 2.72, 7.76], [-5.81, 2.7, 8.78], [-5.8, 5.56, 9.0], [-4.35, 5.52, 9.97], [-5.8, 2.8, 10.66], [-4.35, 3.97, 10.75], [-4.35, 1.45, 10.86], [-5.81, 2.64, 12.61], [-2.9, 0.11, 12.73], [-4.35, 1.28, 12.78], [0.0, 4.16, 13.54], [-4.35, 4.11, 14.53], [-4.35, 1.41, 14.63], [0.0, 1.36, 15.62], [-4.35, 4.23, 16.38], [0.0, 5.41, 16.43], [-2.9, 2.88, 16.55], [-4.35, 4.06, 18.31], [-4.35, 1.53, 18.44], [0.0, 2.71, 18.48], [-4.35, 5.59, 19.25], [0.0, 5.54, 20.23], [0.0, 2.83, 20.34], [-4.35, 2.78, 21.32], [0.0, 0.05, 22.09], [-4.35, 1.23, 22.13], [-4.35, 4.31, 22.26], [-5.8, 5.49, 23.99], [-2.91, 2.97, 24.1], [-4.35, 4.14, 24.21], [-5.79, 1.42, 24.91], [-4.35, 1.38, 25.89], [-4.35, 4.24, 26.07], [-2.9, 4.22, 27.08], [-4.35, 1.41, 27.77], [-2.89, 2.64, 27.88], [-2.89, 0.18, 27.91], [-4.35, 1.41, 49.08], [-4.35, 1.41, 47.2], [-2.9, 2.82, 47.21], [-2.9, 0.01, 47.21], [-4.35, 1.42, 45.3], [-1.45, 1.42, 45.17], [-1.45, 1.42, 43.28], [-2.9, 0.02, 43.28], [-2.9, 2.82, 43.28], [-1.45, 1.42, 41.38], [-4.35, 1.42, 41.36], [-4.35, 1.42, 39.46], [-2.9, 2.82, 39.46], [-2.9, 0.02, 39.46], [-4.35, 1.42, 37.56], [-1.45, 1.42, 37.54], [-1.45, 1.42, 35.64], [-2.9, 0.02, 35.64], [-2.9, 2.82, 35.64], [-1.45, 1.42, 33.73], [-4.35, 1.41, 33.7], [-4.35, 1.41, 31.82], [-2.99, 2.9, 31.72], [-2.82, 0.1, 31.7], [-4.35, 1.44, 29.91], [-1.45, 4.22, 49.08], [-1.44, 4.22, 47.2], [-5.8, 0.01, 47.21], [-5.8, 2.82, 47.21], [-1.45, 4.23, 45.3], [-4.35, 4.23, 45.17], [-4.35, 4.23, 43.28], [-5.8, 2.82, 43.28], [-5.8, 0.02, 43.28], [-4.35, 4.23, 41.38], [-1.45, 4.22, 41.36], [-1.45, 4.23, 39.46], [-5.8, 0.02, 39.46], [-5.8, 2.82, 39.46], [-1.45, 4.23, 37.56], [-4.35, 4.22, 37.54], [-4.35, 4.23, 35.64], [-5.8, 2.82, 35.64], [-5.8, 0.02, 35.64], [-4.35, 4.22, 33.73], [-1.45, 4.23, 33.67], [-1.45, 4.22, 31.79], [-5.71, 5.54, 31.69], [-0.07, 2.73, 31.72], [-1.45, 4.2, 29.92]], "relaxed_positions_A": [[-1.45, 1.14, 6.92], [-1.45, 4.31, 6.95], [-2.9, 5.53, 7.18], [-1.45, 2.72, 7.76], [-2.9, 2.7, 8.78], [-2.9, 5.56, 9.0], [-1.45, 5.52, 9.97], [-2.9, 2.8, 10.66], [-1.45, 3.97, 10.75], [-1.45, 1.45, 10.86], [-2.9, 2.64, 12.61], [0.0, 0.11, 12.73], [-1.45, 1.28, 12.78], [-2.9, 4.16, 13.54], [-1.45, 4.11, 14.53], [-1.45, 1.41, 14.63], [-2.9, 1.36, 15.62], [-1.45, 4.23, 16.38], [-2.9, 5.41, 16.43], [0.0, 2.88, 16.55], [-1.45, 4.06, 18.31], [-1.45, 1.53, 18.44], [-2.9, 2.71, 18.48], [-1.45, 5.59, 19.25], [-2.9, 5.54, 20.23], [-2.9, 2.83, 20.34], [-1.45, 2.78, 21.32], [-2.9, 0.05, 22.09], [-1.45, 1.23, 22.13], [-1.45, 4.31, 22.26], [-2.91, 5.49, 24.01], [-5.8, 2.97, 24.12], [-1.45, 4.14, 24.2], [-2.91, 1.42, 24.91], [-1.45, 1.38, 25.86], [-1.45, 4.24, 26.07], [-0.0, 4.22, 27.09], [-1.45, 1.41, 27.66], [-0.01, 2.64, 27.9], [-0.01, 0.18, 27.93], [-4.35, 1.14, 6.92], [-4.35, 4.31, 6.95], [-5.81, 5.53, 7.18], [-4.35, 2.72, 7.76], [-5.81, 2.7, 8.78], [-5.8, 5.56, 9.0], [-4.35, 5.52, 9.97], [-5.8, 2.8, 10.66], [-4.35, 3.97, 10.75], [-4.35, 1.45, 10.86], [-5.81, 2.64, 12.61], [-2.9, 0.11, 12.73], [-4.35, 1.28, 12.78], [0.0, 4.16, 13.54], [-4.35, 4.11, 14.53], [-4.35, 1.41, 14.63], [0.0, 1.36, 15.62], [-4.35, 4.23, 16.38], [0.0, 5.41, 16.43], [-2.9, 2.88, 16.55], [-4.35, 4.06, 18.31], [-4.35, 1.53, 18.44], [0.0, 2.71, 18.48], [-4.35, 5.59, 19.25], [0.0, 5.54, 20.23], [0.0, 2.83, 20.34], [-4.35, 2.78, 21.32], [0.0, 0.05, 22.09], [-4.35, 1.23, 22.13], [-4.35, 4.31, 22.26], [-5.8, 5.49, 24.01], [-2.91, 2.97, 24.12], [-4.35, 4.14, 24.2], [-5.8, 1.42, 24.91], [-4.35, 1.38, 25.89], [-4.35, 4.24, 26.08], [-2.9, 4.22, 27.09], [-4.35, 1.41, 27.74], [-2.89, 2.64, 27.9], [-2.89, 0.18, 27.93], [-4.36, 1.41, 49.07], [-4.35, 1.41, 47.19], [-2.9, 2.81, 47.21], [-2.9, 0.01, 47.21], [-4.35, 1.42, 45.3], [-1.45, 1.42, 45.17], [-1.45, 1.42, 43.28], [-2.9, 0.01, 43.27], [-2.9, 2.82, 43.27], [-1.45, 1.42, 41.37], [-4.35, 1.41, 41.36], [-4.35, 1.42, 39.46], [-2.9, 2.82, 39.46], [-2.9, 0.01, 39.46], [-4.35, 1.42, 37.55], [-1.45, 1.41, 37.54], [-1.45, 1.42, 35.64], [-2.9, 0.01, 35.64], [-2.9, 2.82, 35.64], [-1.45, 1.42, 33.74], [-4.35, 1.4, 33.72], [-4.35, 1.41, 31.83], [-2.97, 2.88, 31.78], [-2.84, 0.09, 31.76], [-4.35, 1.44, 29.94], [-1.45, 4.21, 49.07], [-1.45, 4.21, 47.19], [-5.8, 0.01, 47.21], [-5.8, 2.81, 47.21], [-1.45, 4.22, 45.3], [-4.35, 4.22, 45.17], [-4.35, 4.22, 43.28], [-5.8, 2.82, 43.27], [-5.81, 0.01, 43.27], [-4.35, 4.22, 41.37], [-1.45, 4.22, 41.36], [-1.45, 4.22, 39.46], [-5.8, 0.01, 39.46], [-5.81, 2.82, 39.46], [-1.45, 4.22, 37.55], [-4.35, 4.22, 37.54], [-4.35, 4.22, 35.64], [-5.8, 2.82, 35.64], [-5.81, 0.01, 35.64], [-4.35, 4.22, 33.74], [-1.45, 4.23, 33.69], [-1.45, 4.22, 31.8], [-5.73, 5.56, 31.76], [-0.05, 2.74, 31.78], [-1.45, 4.19, 29.94]], "largest_force_eV_per_A": 0.021}, "notes_on_the_results": {"warnings": ["In r²SCAN's narrower gaps the two crystals' bands overlap, so charge that passes between them may make the offsets too small."]}, "run_times": ["structure search with the learned potential PET-MAD and D3 (130 atoms): 230 s on 16 vCPUs (Intel Xeon).", "r²SCAN+rVV10 potentials and edges of a bulk crystal in our DFT code, 2 runs (5 to 10 atoms): 5 s each on 16 vCPUs (AMD EPYC, Intel Xeon).", "HSE06 band edges of a bulk crystal in our DFT code, 2 runs (5 to 10 atoms): 6 to 27 s each on 16 vCPUs (AMD EPYC, Intel Xeon).", "r²SCAN+rVV10 relaxation of a slab in our DFT code, 3 runs (50 to 130 atoms): 82 to 508 s each on 16 vCPUs (AMD EPYC, Intel Xeon).", "r²SCAN+rVV10 single point of a slab in our DFT code, 3 runs (50 to 130 atoms): 27 to 97 s each on 16 vCPUs (Intel Xeon)."]}